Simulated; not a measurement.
{"subject": "Segregation of Y to the Σ13 (320)[001] symmetric tilt boundary of Cu (fcc)", "series": ["Guests at the Σ13 (320)[001] symmetric tilt boundary of Cu (fcc), in which the guest changes", "Y at the grain boundaries of Cu (fcc), in which the boundary changes", "Y at the Σ13 (320)[001] symmetric tilt boundary of fcc metals, in which the host changes"], "method": "Plane-wave PAW r²SCAN, at a cutoff of 450 eV, with no spin–orbit coupling, zero-point energy or entropy. The periodic cell has 150 sites and one guest for every 0.69 nm² of the boundary, 8.4 Å from its images. Its size is fixed, and its second boundary, whose atoms are held, is 12.6 Å away. The learned potential PET-MAD proposed forms at the boundary from 23 starts. r²SCAN relaxed 8 of those forms, mostly the likeliest to be lowest. The perfect crystal, in a cell of 108 sites, was searched likewise. The starts had the guest both on sites and in holes, and an atom that it replaces goes to the perfect crystal. A guest beside a vacancy wasn't tried, and a large one may lie lower there. Relaxations ran to 0.015 eV/Å, looser than the program's default, on 6 k-points with a Gaussian smearing of 0.25 eV. Each energy is a single point on 35 k-points, at a smearing of 0.15 eV, with a search for lower electronic states, extrapolated to no smearing. In those the program solves a few k-points and interpolates to the rest, which isn't its default, and the search's trials take a coarser mesh. The other cells' meshes are about as dense. The other methods are such single points on r²SCAN's lowest structures, scaled to their own volume of Cu: PBEsol (360 eV, lengths × 0.9964) and RPBE (360 eV, lengths × 1.0269). Neighbours are an element's atoms up to 1.25 times as far as its nearest. A segregation energy is a form's energy less that of the guest's lowest form in the perfect crystal, so a negative one means that the boundary binds it. Whether the guest would dissolve or precipitate isn't tested.", "known_errors": "In our tests on 14 cases in metals, twice the area moved the lowest segregation energy by 0.04 eV on average (6% of the mean size, and at most 0.20 eV), and the change in the work of separation by 0.05 eV on average (5% of the mean size, and at most 0.39 eV). Harder searches on other potentials found a form over 0.05 eV lower, in the bulk or at the boundary, in none of 40 random cases, and on the faces in 1 of 40.", "lab_check": "This sort missed its lab check, of segregation energies in metals. Differences between guests' enthalpies in one metal were off by 0.43 eV, or 139% of their measured size. The median of three of our higher-energy boundaries stood for a polycrystal. Ours is the lowest site's energy at 0 K, while a measurement is made hot, and averages over many sites.", "clean_boundary": {"method": "r²SCAN", "crystal": "fcc", "sigma": 13, "disorientation_deg": 22.62, "energy_J_m2": 0.842, "excess_volume_A": 0.23, "work_of_separation_J_m2": 3.01, "roomiest_hole_radius_A": 1.97, "roomiest_hole_radius_in_the_bulk_A": 1.79, "repeat_in_coincidence_cells": 1, "found_by": "A search of 3,648 trials on interatomic potentials, ranked by the learned PET-MAD, varied the grains' slide, the boundary's number of atoms and its repeat, at the crystal's composition. r²SCAN relaxed the lowest candidates, and this is the lowest of those that ended soundly, or the simplest that ties with it. Another form lies within 3% of its energy."}, "in_the_perfect_crystal": [{"form": "in place of Cu", "r²SCAN": {"site_without_the_guest": {"neighbours": "12 Cu at a mean 2.53 Å", "Voronoi_volume_A3": 11.4}, "guest_to_neighbours_A": {"Cu": [2.68, 2.68, 2.68, 2.68, 2.68, 2.68, 2.68, 2.68, 2.68, 2.68, 2.68, 2.68]}, "guest_Voronoi_volume_A3": 13.6, "largest_move_of_the_host_A": 0.15, "guest_Bader_charge_e": 1.51}}], "at_the_boundary": [{"form": "in place of Cu, on the plane (the roomiest site)", "such_places_per_nm2": 4.34, "r²SCAN": {"site_without_the_guest": {"neighbours": "13 Cu at a mean 2.68 Å", "Voronoi_volume_A3": 13.4}, "guest_to_neighbours_A": {"Cu": [2.77, 2.77, 2.8, 2.8, 2.8, 2.8, 2.82, 2.82, 2.82, 2.82, 2.88, 2.92, 2.92]}, "guest_Voronoi_volume_A3": 15.9, "largest_move_of_the_host_A": 0.24, "guest_Bader_charge_e": 1.64, "segregation_energy_eV": -1.82}}, {"form": "in place of Cu, 2.7 Å from the plane", "such_places_per_nm2": 8.68, "r²SCAN": {"site_without_the_guest": {"neighbours": "12 Cu at a mean 2.55 Å", "Voronoi_volume_A3": 11.8}, "guest_off_that_site_A": 0.52, "guest_to_neighbours_A": {"Cu": [2.72, 2.76, 2.76, 2.79, 2.79, 2.82, 2.85, 2.85, 2.85, 2.85, 2.89, 2.9, 2.96, 3.38, 3.38]}, "guest_Voronoi_volume_A3": 15.9, "largest_move_of_the_host_A": 1.22, "guest_Bader_charge_e": 1.65, "segregation_energy_eV": -1.43}}, {"form": "in place of Cu, 1.7 Å from the plane", "such_places_per_nm2": 8.68, "r²SCAN": {"site_without_the_guest": {"neighbours": "11 Cu at a mean 2.56 Å", "Voronoi_volume_A3": 12.5}, "guest_off_that_site_A": 0.53, "guest_to_neighbours_A": {"Cu": [2.62, 2.62, 2.69, 2.76, 2.76, 2.83, 2.83, 2.94, 3.02, 3.02, 3.04, 3.06, 3.12, 3.12, 3.13]}, "guest_Voronoi_volume_A3": 15.7, "largest_move_of_the_host_A": 0.51, "guest_Bader_charge_e": 1.65, "segregation_energy_eV": -1.37}}, {"form": "on a site of Cu, whose atom it has pushed into a hole, 1.3 Å from the plane", "such_places_per_nm2": 8.68, "r²SCAN": {"site_without_the_guest": {"neighbours": "12 Cu at a mean 2.56 Å", "Voronoi_volume_A3": 11.8}, "guest_off_that_site_A": 0.31, "guest_to_neighbours_A": {"Cu": [2.71, 2.71, 2.72, 2.72, 2.74, 2.75, 2.81, 2.81, 2.82, 2.83, 2.86, 2.88, 2.88]}, "guest_Voronoi_volume_A3": 14.9, "largest_move_of_the_host_but_for_the_pushed_atom_A": 0.68, "guest_Bader_charge_e": 1.6, "segregation_energy_eV": -0.76}}, {"form": "in place of Cu, 1.3 Å from the plane", "such_places_per_nm2": 8.68, "r²SCAN": {"site_without_the_guest": {"neighbours": "12 Cu at a mean 2.56 Å", "Voronoi_volume_A3": 11.8}, "guest_off_that_site_A": 0.39, "guest_to_neighbours_A": {"Cu": [2.63, 2.66, 2.74, 2.74, 2.75, 2.75, 2.8, 2.8, 2.85, 2.88, 2.89, 2.93]}, "guest_Voronoi_volume_A3": 15.3, "largest_move_of_the_host_A": 0.49, "guest_Bader_charge_e": 1.6, "segregation_energy_eV": -0.66}}, {"form": "near a site of Cu, whose atom it has pushed into a hole, on the plane", "such_places_per_nm2": 8.68, "r²SCAN": {"site_without_the_guest": {"neighbours": "10 Cu at a mean 2.46 Å", "Voronoi_volume_A3": 11.3}, "guest_off_that_site_A": 1.14, "guest_to_neighbours_A": {"Cu": [2.68, 2.7, 2.71, 2.88, 2.89, 2.91, 2.91, 3.0, 3.0, 3.08, 3.08, 3.17, 3.17]}, "guest_Voronoi_volume_A3": 17.4, "largest_move_of_the_host_but_for_the_pushed_atom_A": 2.17, "guest_Bader_charge_e": 1.69, "segregation_energy_eV": -0.37}}, {"form": "in place of Cu, 1.1 Å from the plane (the tightest site)", "such_places_per_nm2": 8.68, "r²SCAN": {"site_without_the_guest": {"neighbours": "10 Cu at a mean 2.46 Å", "Voronoi_volume_A3": 11.3}, "guest_off_that_site_A": 0.55, "guest_to_neighbours_A": {"Cu": [2.48, 2.63, 2.63, 2.64, 2.74, 2.81, 2.81, 2.82, 2.82, 2.98]}, "guest_Voronoi_volume_A3": 15.4, "largest_move_of_the_host_A": 0.69, "guest_Bader_charge_e": 1.59, "segregation_energy_eV": -0.34}}], "lowest_form": {"segregation_energy_eV": {"r²SCAN": -1.82, "PBEsol": -1.79, "RPBE": -1.56}, "agreement": "The methods agree on the sign. In r²SCAN, PBEsol and RPBE the boundary binds the guest. They span 0.26 eV, or 14% of the largest."}, "cohesion": {"method": "The cell is parted at the weakest cut that was found for the clean boundary (others may be as weak) by 13 Å of vacuum, with a dipole correction, and relaxed. The change in the work of separation is the guest's energy on the faces less that in its lowest form at the boundary (Rice and Wang's measure), so a positive one strengthens it and a negative one embrittles it. This is ideal brittle parting, with no plasticity, and it matters only as far as the guest gathers there. r²SCAN relaxed 3 of the potential's forms on the faces.", "lab_check": "This sort passed its lab check, of the sign of a guest's effect on cohesion in metals. Most of those measurements are loose, and the size of the change is unchecked.", "with_the_guest_in_its_lowest_form_on_or_just_under_either_face": {"form": "in place of Cu, 0.2 Å beyond the outermost plane of a face", "r²SCAN": {"site_without_the_guest": {"neighbours": "7 Cu at a mean 2.48 Å"}, "guest_off_that_site_A": 0.63, "guest_to_neighbours_A": {"Cu": [2.75, 2.82, 2.82, 2.82, 2.82, 2.84, 3.03]}, "largest_move_of_the_host_A": 0.27, "guest_Bader_charge_e": 1.64, "change_in_work_function_eV": -0.81, "segregation_energy_eV": -2.23}, "change_in_work_of_separation_eV_per_guest": {"r²SCAN": -0.41, "PBEsol": -0.37, "RPBE": 0.04}, "at_this_coverage": {"r²SCAN": {"J_m2": -0.09, "percent_of_the_clean_work": -3.2}}, "agreement": "In r²SCAN and PBEsol it lowers the work of separation of the boundary. In RPBE the value is within 0.05 eV of zero. They span 0.45 eV, or 110% of the largest."}, "with_the_guest_left_where_that_cut_finds_it": "the same form"}, "structure": {"about": "The lowest form at the boundary, relaxed in r²SCAN, in Å, from the guest outwards. The boundary is normal to z.", "cell": [[5.363, 6.446, 0.0], [-5.363, 6.446, 0.0], [0.0, 0.0, 25.242]], "atoms": "Y 0.00 0.00 0.00; Cu 0.00 -2.50 1.19; Cu 0.00 -2.50 -1.19; Cu 1.84 1.61 1.36; Cu 1.84 1.61 -1.36; Cu -1.85 1.61 -1.35; Cu -1.85 1.61 1.35; Cu 1.81 -0.90 1.96; Cu 1.81 -0.90 -1.96; Cu -1.81 -0.90 -1.96; Cu -1.81 -0.90 1.96; Cu 0.00 2.88 0.00; Cu 0.00 0.58 -2.86; Cu 0.00 0.58 2.86; Cu 3.47 0.04 0.00; Cu -3.48 0.04 0.00; Cu 0.00 3.04 2.46; Cu 0.00 3.04 -2.45; Cu 0.00 -1.86 -3.49; Cu 0.00 -1.86 3.49; Cu 1.77 -3.74 0.00; Cu -1.78 -3.74 0.00; Cu 3.60 0.55 2.77; Cu 3.60 0.55 -2.77; Cu -3.61 0.55 2.77; Cu -3.61 0.55 -2.77; Cu 1.78 -3.40 2.51; Cu 1.78 -3.40 -2.51; Cu -1.79 -3.40 2.51; Cu -1.79 -3.40 -2.51; Cu 1.83 4.10 -1.14; Cu 1.83 4.10 1.14; Cu -1.84 4.10 1.14; Cu -1.84 4.10 -1.14; Cu 1.79 2.05 3.88; Cu 1.79 2.05 -3.88; Cu -1.79 2.05 -3.87; Cu -1.79 2.05 3.88; Cu 1.81 -0.39 4.38; Cu 1.80 -0.39 -4.38; Cu -1.81 -0.39 -4.38; Cu -1.81 -0.39 4.38; Cu 0.00 -4.97 1.27; Cu 0.00 -4.97 -1.27; Cu 3.60 -1.89 3.48; Cu 3.60 -1.89 -3.48; Cu -3.61 -1.89 3.48; Cu -3.61 -1.89 -3.48; Cu 0.00 1.07 5.34; Cu 0.00 1.07 -5.35; Cu 0.00 5.53 -1.74; Cu 0.00 5.54 1.74; Cu 0.00 -4.40 3.85; Cu 0.00 -4.40 -3.85; Cu 1.78 -2.88 -4.92; Cu 1.79 -2.88 4.92; Cu -1.79 -2.88 4.92; Cu -1.79 -2.88 -4.92; Cu 0.00 -1.38 5.90; Cu 0.00 -1.38 -5.90; Cu 0.00 3.54 -4.93; Cu 0.00 3.54 4.93; Cu 3.59 1.08 5.30; Cu 3.59 1.08 -5.30; Cu -3.59 1.08 5.30; Cu -3.59 1.08 -5.30; Cu 3.58 -1.39 -5.89; Cu 3.58 -1.39 5.89; Cu -3.59 -1.39 5.89; Cu -3.59 -1.39 -5.89; Cu 1.79 0.09 6.81; Cu 1.79 0.09 -6.81; Cu -1.80 0.09 6.81; Cu -1.80 0.09 -6.81; Cu 1.79 2.57 6.35; Cu -1.80 2.57 6.35; Cu -1.80 2.57 -6.35; Cu 1.79 2.57 -6.35; Cu 0.00 6.04 4.32; Cu 0.00 6.04 -4.32; Cu 0.00 -3.86 6.34; Cu 0.00 -3.86 -6.34; Cu 0.00 1.59 7.78; Cu 0.00 1.59 -7.78; Cu 1.79 -2.36 -7.39; Cu 1.79 -2.36 7.39; Cu -1.79 -2.36 7.39; Cu -1.79 -2.36 -7.39; Cu 0.00 -0.89 8.36; Cu 0.00 -0.89 -8.36; Cu 0.00 4.08 7.39; Cu 0.00 4.08 -7.39; Cu 3.58 1.59 7.76; Cu 3.58 1.59 -7.77; Cu -3.59 1.59 7.76; Cu -3.58 1.59 -7.77; Cu 3.58 -0.89 8.36; Cu 3.58 -0.89 -8.36; Cu -3.58 -0.89 8.36; Cu -3.58 -0.89 -8.36; Cu 0.00 -6.36 6.79; Cu 0.00 -6.36 -6.79; Cu 1.79 0.58 9.20; Cu -1.79 0.58 9.20; Cu 1.79 0.58 -9.20; Cu -1.79 0.58 -9.20; Cu 0.00 -3.34 8.82; Cu 0.00 -3.34 -8.82; Cu 1.78 3.11 8.83; Cu -1.79 3.11 8.83; Cu -1.79 3.11 -8.83; Cu 1.79 3.11 -8.83; Cu 1.79 -1.84 9.92; Cu 1.78 -1.84 -9.92; Cu -1.79 -1.84 9.92; Cu -1.79 -1.84 -9.92; Cu 0.00 2.11 10.19; Cu 0.00 2.11 -10.19; Cu 0.00 -0.41 10.88; Cu 0.00 -0.41 -10.89; Cu 0.00 -5.87 9.20; Cu 0.00 -5.87 -9.20; Cu 0.00 4.61 9.92; Cu 0.00 4.60 -9.92; Cu 3.57 2.11 10.18; Cu 3.57 2.11 -10.18; Cu -3.58 2.11 10.18; Cu -3.58 2.11 -10.18; Cu 3.57 -0.41 10.88; Cu 3.57 -0.41 -10.89; Cu -3.58 -0.41 10.88; Cu -3.58 -0.41 -10.89; Cu 1.78 1.09 11.49; Cu -1.79 1.09 11.49; Cu 1.78 1.09 -11.49; Cu -1.79 1.09 -11.49; Cu 0.00 -2.83 11.35; Cu 0.00 -2.83 -11.35; Cu 1.78 3.61 11.35; Cu -1.79 3.61 11.35; Cu 1.78 3.61 -11.35; Cu -1.79 3.61 -11.35; Cu 0.00 -5.36 11.49; Cu 0.00 -5.36 -11.49; Cu 1.78 -1.34 12.62; Cu -1.79 -1.34 12.62; Cu 0.00 2.43 12.62; Cu 1.78 -4.01 12.62; Cu -1.79 -4.01 12.62; Cu 0.00 5.11 12.62"}, "run_times": ["relaxations with the learned potential PET-MAD, which propose the guest's sites, 3 runs (108 to 150 atoms): 93 to 247 s each on 16 vCPUs (AMD EPYC, Intel Xeon).", "r²SCAN relaxation, 4 runs (108 to 109 atoms): 94 to 143 s each on 8 vCPUs (AMD EPYC).", "r²SCAN single point, with a search for lower electronic states, in the DFT code, 4 runs (108 to 150 atoms): 354 to 1,244 s each on 16 vCPUs (AMD EPYC, Intel Xeon).", "PBEsol stresses of the perfect crystal, for its lattice, in the DFT code (1 atoms): 4 s on 16 vCPUs (AMD EPYC).", "PBEsol single point, with a search for lower electronic states, in the DFT code, 2 runs (108 atoms): 319 to 397 s each on 8 vCPUs (AMD EPYC, Intel Xeon).", "RPBE stresses of the perfect crystal, for its lattice, in the DFT code (1 atoms): 5 s on 16 vCPUs (AMD EPYC).", "RPBE single point, with a search for lower electronic states, in the DFT code, 2 runs (108 atoms): 466 to 495 s each on 8 vCPUs (AMD EPYC, Intel Xeon).", "r²SCAN relaxation, 11 runs (150 to 151 atoms): 134 to 390 s each on 16 vCPUs (AMD EPYC, AMD EPYC 9755, Intel Xeon, Intel Xeon 6975P-C, Intel Xeon Platinum 8488C).", "r²SCAN relaxation, 10 runs (150 to 151 atoms): 11 to 24 s each on one H100.", "r²SCAN single point, with a search for lower electronic states, in the DFT code, 8 runs (150 to 151 atoms): 49 to 68 s each on one H100.", "PBEsol single point, with a search for lower electronic states, in the DFT code, 2 runs (150 atoms): 24 to 33 s each on one H100.", "PBEsol single point, with a search for lower electronic states, in the DFT code, 2 runs (150 atoms): 21 to 34 s each on one H200.", "RPBE single point, with a search for lower electronic states, in the DFT code, 2 runs (150 atoms): 25 to 32 s each on one H100.", "RPBE single point, with a search for lower electronic states, in the DFT code, 2 runs (150 atoms): 21 to 28 s each on one H200.", "r²SCAN relaxation (150 atoms): 16 s on one H200."]}